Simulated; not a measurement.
{"series": "Pairs of an interstitial H with a defect on a site of Te in zinc-blende CdTe, at the charge 0", "what_changes": "the partner", "about": "These values are gathered from the members' own records, and the series may have further members that aren't given here. A pair of members is compared in the methods that have both. The methods disagree on it if two put it in opposite orders, each by more than any stated margin, and it's otherwise too close to tell if one is within that margin. Signs are counted likewise. A percentage is null where the mean size is within the margin. Agreement between methods doesn't show that they're right.", "quantities": [{"quantity": "the relaxation volume, in Å³", "methods_and_checks": ["Plane-wave PAW DFT, from supercells' stresses, with each method on its own lattice. Against measurements, and as a share of their mean size, HSE06 missed the volumes of 12 dopants in Si, Ge, GaAs and diamond by 20% on average, the pressure shifts of 16 levels in Si, Ge, GaAs and InP by 19%, and the traceless dipoles of 6 defects in Si and diamond by 26%, with every clear sign right. Most of those levels' shifts are largely the band's own. No other host was checked, and so no oxide or nitride."], "members": [{"member": "As on a site of Te", "HSE06": 2.0, "DD-r²SCAN": 1.1, "r²SCAN": 0.8}, {"member": "Cl on a site of Te", "HSE06": -4.7, "DD-r²SCAN": -6.3, "r²SCAN": -7.0}, {"member": "P on a site of Te", "HSE06": -3.1, "DD-r²SCAN": -4.1, "r²SCAN": -4.6}], "agreement": {"margin": 0.7, "all methods": {"on_each_member's_sign": {"agree": 3, "disagree": 0}, "on_each_pair's_order": {"agree": 3, "disagree": 0}}, "DD-r²SCAN against HSE06": {"on_each_member's_sign": {"agree": 3, "disagree": 0}, "on_each_pair's_order": {"agree": 3, "disagree": 0}, "mean_difference": -1.17, "mean_absolute_difference_as_percent_of_the_mean_size": 35.7, "mean_absolute_difference_in_changes_between_members_as_percent_of_their_mean_size": 10.4}, "r²SCAN against HSE06": {"on_each_member's_sign": {"agree": 3, "disagree": 0}, "on_each_pair's_order": {"agree": 3, "disagree": 0}, "mean_difference": -1.67, "mean_absolute_difference_as_percent_of_the_mean_size": 51.0, "mean_absolute_difference_in_changes_between_members_as_percent_of_their_mean_size": 16.4}}}]}